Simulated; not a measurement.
{"material": "P-4m2 InGaAs₂(100) [zincblende (110)] on Cmc2₁ Sr₂Nb₂O₇(010)", "family": "junctions of semiconductors and insulators", "design": {"substrate": "Sr2Nb2O7", "film": "InGaAs2", "fit": 1}, "method": "One abrupt interface between two stoichiometric slabs in vacuum, at 0 K, with the film strained to the substrate. Indices are on the axes of each space group's standard setting. Each crystal was relaxed beforehand in r²SCAN+rVV10 in VASP. The learned potential PET-MAD ranked its faces and endings, and with D3 chose the arrangement, and but for magnetic metals and some other magnets set the film's thinning and inner displacements and each slab's far face, which DFT holds as they are. r²SCAN+rVV10 in our DFT code (PAW, 480 eV, dipole correction) relaxed up to 6 Å on each side of the interface, and the same atoms of each slab alone, for up to three pairs of endings. The values are those of the pair with the highest work of separation less the cost of its two cuts, which is the potential's less what the bare slabs gain in DFT. Band edges are those of the unstrained bulk crystals in HSE06, plus any spin–orbit shift from r²SCAN in VASP, lined up by the atoms' potentials in each slab's middle, and followed to the interface along any field there.", "check_against_measurements": {"summary": "The valence offsets were compared with published measurements on 103 pairs, whatever face was measured, and the conduction offsets on 40, many of them derived from measured gaps. They were 0.91 and 0.93 eV off (root mean square). Half of the valence offsets were within 0.38 eV, but 19 missed by over 1 eV, and the worst by 3.9 eV. Sorted afterwards, those with a face that is said to be made neutral by a partly filled plane, or with a warning of a field, did no better than predicting no change, and those with a gap of over 6 eV were about 1.2 eV off. The work and the dipole are unchecked. About a fifth of the library was added after this comparison: most of its magnets, ordered alloys and semimetals, every crystal of over 24 atoms, and those with Pr, Nd or a noble gas.", "properties": {"valence offset": {"bar": "missed, with a mean error in a change of 0.92 eV, against a bar of 0.35 and 1.76 for predicting no change", "least_change_taken_as_resolved": "0.95 eV"}, "conduction offset": {"bar": "missed, with a mean error in a change of 0.70 eV, against a bar of 0.35 and 1.42 for predicting no change", "least_change_taken_as_resolved": "0.95 eV"}}}, "known_limit": "Our DFT code often warns that a k-mesh, which is shifted off Γ, lacks the crystal's symmetry. For 107 bulk crystals with that warning, the HSE06 gaps were within 0.1 eV of VASP's. Its effect on the slabs is untested.", "warnings": ["Under this face, InGaAs₂'s ordered cell has planes with unlike shares of In and Ga, where a random alloy's are alike. So its bare levels and the values belong to this ordering and ending, and needn't be the alloy's.", "InGaAs₂ is a small ordered cell, which stands for a crystal whose mixed atoms are usually disordered. Its gap and band edges may differ from a random one's by a few tenths of an eV.", "Nothing tests how far the two crystals would react in time, or whether this interface could be grown. Other faces, endings or oxygen contents can give very different values."], "caution": "Some of these results are doubtful; see the notes after them.", "substrate": {"formula": "Sr2Nb2O7", "space_group": "Cmc2_1", "lattice_lengths_A": [3.961, 26.652, 5.713], "face": "(010)", "cells_in_the_ending": 1, "outer_planes_before_relaxing": "SrO, O at 0.4 Å, Nb at 1.4 Å, O at 1.7 Å", "on_the_relaxed_bare_face": "each element's outermost atom lies at a depth of 0.0 Å for O, 0.7 Å for Sr and 1.3 Å for Nb", "hse06_gap_eV": 4.05, "r2scan_rvv10_gap_without_spin_orbit_coupling_eV": 3.18, "spin_orbit_coupling_included": true, "bare_ionisation_energy_eV": 7.7, "bare_electron_affinity_eV": 3.65}, "film": {"formula": "InGaAs2", "space_group": "P-4m2", "lattice_lengths_A": [4.129, 4.129, 5.929], "face": "(100)", "cells_in_the_ending": 1, "outer_planes_before_relaxing": "InAs, GaAs at 2.1 Å", "on_the_relaxed_bare_face": "each element's outermost atom lies at a depth of 0.0 Å for As, 0.6 Å for In and 2.3 Å for Ga", "note": "The lattice lengths are the unstrained crystal's, and the bare levels the strained film's.", "hse06_gap_eV": 0.56, "r2scan_rvv10_gap_without_spin_orbit_coupling_eV": 0.33, "spin_orbit_coupling_included": true, "bare_ionisation_energy_eV": 4.82, "bare_electron_affinity_eV": 4.26}, "fit": "1 cell of InGaAs₂(100) on 1 of Sr₂Nb₂O₇(010), with [010] along [100], in 22.6 Å² and 68 atoms; the film is strained by −3.6% and −4.1% in the plane and +2.8% along its normal", "values": {"valence_offset_eV": 3.82, "conduction_offset_eV": 0.32, "work_of_separation_J_per_m2": 0.8, "shortest_distance_across_A": 2.33, "interface_dipole_eV": 0.93, "alignment": "staggered (type II), with the lower conduction edge in Sr₂Nb₂O₇ and the higher valence edge in InGaAs₂"}, "standard_errors": {"valence_offset_eV": 0.2, "conduction_offset_eV": 0.2, "interface_dipole_eV": 0.2}, "definitions": {"valence_offset_eV": "The film's valence edge less the substrate's.", "conduction_offset_eV": "The film's conduction edge less the substrate's.", "work_of_separation_J_per_m2": "The energy to part the interface into two relaxed slabs, with the film still strained.", "shortest_distance_across_A": "The shortest distance between an atom of the substrate and one of the film.", "interface_dipole_eV": "How far joining raises the film's levels against the substrate's, from where a common vacuum level puts them.", "standard_errors": "Rough allowances for tied endings, a field in a slab, charge in r²SCAN's bands or a semimetal's gap on the k-mesh. They aren't statistical, and leave out the method's own error."}, "search": ["the learned potential PET-MAD, with D3's dispersion, relaxed 32 placings of 2 pairs of endings, and has a work of separation of 0.81 J/m² for this one", "Sr₂Nb₂O₇ ends, before relaxing and in one cell of its face, in SrO, O at 0.4 Å, Nb at 1.4 Å, O at 1.7 Å", "InGaAs₂ ends, before relaxing and in one cell of its face, in InAs, GaAs at 2.1 Å", "InGaAs₂'s indices are on its ordered cell's axes, and its (100) is the (110) face of its parent zincblende"], "other_endings": ["in the same DFT with InGaAs₂ ending in GaAs, InAs at 2.1 Å, which ranks 0.15 J/m² behind: valence offset +3.85 eV, conduction offset +0.36 eV, dipole +1.25 eV and work of separation 0.65 J/m², with a bare ionisation energy of 5.10 eV for InGaAs₂ and Ga–O nearest across (its joined cell's furthest atom, of O, moved 0.37 Å; less sure, for charge in r²SCAN's own bands)"], "bonding": "shortest distance across 2.33 Å (In–O, the film's atom first); contacts within 1.17 times their covalent radii and 0.7 Å of both atoms' shortest: In–O 4.4 per nm² at 2.33 Å, As–Sr 4.4 per nm² at 3.12 Å", "structure": {"cell_A": [[3.961, 0.0, 0.0], [0.0, 5.713, 0.0], [0.0, 0.0, 64.0]], "symbols": "O Sr O Nb O O O Nb Sr O O O O Sr Nb O O O Nb O Sr O O Sr O Nb O O O Nb Sr O O O O Sr Nb O O O Nb O Sr O Ga As In As Ga As In As Ga As In As Ga As In As Ga As In As Ga As In As", "substrate_atoms": 44, "positions_from_the_learned_potential_A": [[0.0, 1.04, 6.74], [1.98, 2.41, 7.43], [0.0, 3.89, 7.12], [0.0, 5.46, 8.02], [1.98, 5.67, 8.4], [0.0, 1.75, 9.42], [0.0, 4.61, 9.97], [0.01, 2.88, 10.88], [1.99, 0.02, 11.03], [1.98, 2.99, 11.11], [0.0, 1.42, 12.22], [0.0, 4.28, 12.64], [1.98, 0.14, 13.73], [1.98, 2.87, 13.81], [0.0, 0.01, 13.98], [0.0, 1.74, 14.9], [0.0, 4.56, 15.4], [1.98, 2.88, 16.46], [0.0, 2.69, 16.76], [0.0, 1.18, 17.77], [1.98, 5.35, 17.93], [3.96, 3.9, 18.17], [1.98, 1.04, 20.01], [0.0, 2.5, 20.26], [1.98, 4.04, 20.41], [1.98, 5.55, 21.43], [0.0, 0.03, 21.73], [1.98, 1.7, 22.78], [1.98, 4.6, 23.28], [1.98, 2.86, 24.2], [3.96, 0.02, 24.38], [0.0, 3.0, 24.45], [1.98, 1.42, 25.55], [1.98, 4.28, 25.96], [0.0, 0.13, 27.08], [0.0, 2.87, 27.08], [1.98, 0.01, 27.29], [1.98, 1.79, 28.16], [1.98, 4.61, 28.78], [0.0, 2.89, 29.77], [1.99, 2.62, 30.05], [1.99, 1.03, 30.83], [0.0, 5.26, 30.89], [1.98, 3.79, 31.57], [0.0, 5.5, 56.43], [1.99, 4.4, 57.26], [1.99, 3.1, 54.95], [0.01, 1.46, 54.69], [0.01, 0.16, 52.61], [1.99, 4.49, 52.7], [1.99, 3.06, 50.54], [0.01, 1.44, 50.54], [0.01, 0.19, 48.41], [1.99, 4.53, 48.41], [1.99, 3.06, 46.29], [0.01, 1.44, 46.29], [0.01, 0.19, 44.17], [1.99, 4.53, 44.17], [1.99, 3.06, 42.04], [0.01, 1.44, 42.04], [0.01, 0.19, 39.92], [1.99, 4.53, 39.92], [1.99, 3.09, 37.76], [0.01, 1.46, 37.85], [0.01, 0.25, 35.72], [1.99, 4.57, 35.64], [1.99, 2.9, 33.65], [0.01, 1.29, 33.55]], "relaxed_positions_A": [[0.0, 1.04, 6.74], [1.98, 2.41, 7.43], [0.0, 3.89, 7.12], [0.0, 5.46, 8.02], [1.98, 5.67, 8.4], [0.0, 1.75, 9.42], [0.0, 4.61, 9.97], [0.01, 2.88, 10.88], [1.99, 0.02, 11.03], [1.98, 2.99, 11.11], [0.0, 1.42, 12.22], [0.0, 4.28, 12.64], [1.98, 0.14, 13.73], [1.98, 2.87, 13.81], [0.0, 0.01, 13.98], [0.0, 1.74, 14.9], [0.0, 4.56, 15.4], [1.98, 2.88, 16.46], [0.0, 2.69, 16.76], [0.0, 1.18, 17.77], [1.98, 5.35, 17.93], [3.96, 3.9, 18.17], [1.98, 1.04, 20.01], [0.0, 2.5, 20.26], [1.98, 4.04, 20.41], [1.98, 5.55, 21.43], [0.0, 0.03, 21.73], [1.98, 1.7, 22.78], [1.98, 4.6, 23.28], [1.98, 2.86, 24.2], [3.96, 0.02, 24.38], [0.0, 3.0, 24.45], [1.98, 1.42, 25.55], [1.98, 4.28, 25.96], [0.0, 0.13, 27.07], [0.0, 2.88, 27.12], [1.98, 0.01, 27.31], [1.98, 1.77, 28.17], [1.98, 4.59, 28.76], [0.0, 2.88, 29.77], [1.98, 2.62, 30.08], [1.98, 1.01, 30.83], [0.0, 5.26, 30.98], [1.98, 3.77, 31.59], [0.0, 5.52, 56.48], [1.98, 4.42, 57.31], [1.99, 3.11, 55.0], [0.01, 1.48, 54.75], [0.01, 0.18, 52.67], [1.99, 4.51, 52.75], [1.99, 3.08, 50.59], [0.01, 1.46, 50.59], [0.01, 0.21, 48.47], [1.99, 4.55, 48.47], [1.99, 3.08, 46.34], [0.01, 1.46, 46.34], [0.01, 0.21, 44.22], [1.99, 4.55, 44.22], [1.99, 3.08, 42.1], [0.01, 1.46, 42.1], [0.01, 0.21, 39.97], [1.99, 4.55, 39.97], [1.99, 3.1, 37.82], [0.01, 1.47, 37.88], [0.01, 0.27, 35.75], [1.99, 4.58, 35.69], [1.98, 2.88, 33.74], [0.0, 1.3, 33.57]], "largest_force_eV_per_A": 0.013}, "notes_on_the_results": {"warnings": ["In r²SCAN's narrower gaps the two crystals' bands overlap, so charge that passes between them may make the offsets too small."]}, "run_times": ["structure search with the learned potential PET-MAD and D3 (68 atoms): 211 s on 16 vCPUs (AMD EPYC).", "r²SCAN+rVV10 potentials and edges of a bulk crystal in our DFT code, 2 runs (4 to 22 atoms): 6 to 8 s each on 16 vCPUs (AMD EPYC).", "HSE06 band edges of a bulk crystal in our DFT code (22 atoms): 18 s on 60 vCPUs (AMD EPYC).", "HSE06 band edges of a bulk crystal in our DFT code (4 atoms): 7 s on 16 vCPUs (AMD EPYC).", "r²SCAN+rVV10 relaxation of a slab in our DFT code, 5 runs (24 to 68 atoms): 37 to 218 s each on 16 vCPUs (AMD EPYC, Intel Xeon).", "r²SCAN+rVV10 single point of a slab in our DFT code, 5 runs (24 to 68 atoms): 17 to 137 s each on 16 vCPUs (AMD EPYC, Intel Xeon)."]}